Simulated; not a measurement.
{"property": "binding of a point defect to a dislocation", "host": "Ir", "host_structure": "fcc", "dislocation": "1/2⟨110⟩ 60° dislocation", "burgers_vector": "1/2⟨110⟩, 2.71 Å long", "line": "⟨110⟩", "glide_plane": "{111}", "defect": "Os in place of Ir", "series": ["Substitutes for Ir, and its vacancy, at the 1/2⟨110⟩ 60° dislocation in Ir, by defect", "Os in place of Ir at the dislocations of Ir, by dislocation", "Substitutional Os at the 1/2⟨110⟩ 60° dislocation in fcc elements, by host"], "definition": "The defect's energy in the perfect crystal less that at its best place found at the core, each over the same cell without it, so that a positive value means attraction. The defect is defined by the atoms added and removed, and may take any shape.", "cell": "A periodic cell of 630 atoms, 8.1 Å long along the line, has two straight dislocations of opposite sign. Each lies 24 Å from the nearest other, and the cell was strained to cancel its mean normal stresses across the line, which leaves shear stresses of up to 2.5 GPa. Like dislocations repeat every 41 Å on a glide plane, which makes a split or spread core narrower than a lone one. One dislocation takes the defect.", "method": "Plane-wave PAW DFT in our DFT code, at 0 K, with no vibrations or spin–orbit coupling. Every run has a cutoff of 330 eV (the middle of its fade, and below the program's default for many elements), with our DFT code's larger frozen core for Ir, and Gaussian smearing of 0.25 eV. PBEsol relaxed the structures, at its own lattice. The values in r²SCAN and RPBE are single points on those, scaled to each one's own volume. Each supercell's energy follows our DFT code's search for lower electronic states, magnetic ones included. The reference is a perfect supercell of 243 atoms with the same length along the line. Forces are under 0.02 eV/Å, with the atoms over 11 Å across the line from the defect held, on a 1×1×2 k-mesh that is shifted by a quarter step. Half-shifted meshes of 2×2×8 and 3×3×8 in the two cells, run from the same moments with no new search, change PBEsol's binding by +0.00 eV, which is added to each method's value. They also decide between places within 0.08 eV.", "search": "At the core the learned potential PET-MAD made 42 relaxations, from unlike sites and from random leaps. DFT relaxed 6 structures: the lowest of those and some sites picked for their strain or bonding. The perfect crystal was searched likewise, with 1 in DFT.", "known_errors": "This kind of calculation narrowly missed its check against measurements. r²SCAN gave 9 of 13 bindings within a factor of 1.5 (median error 18%), while H in Al, N in Fe, O in Ta and Ag in Al were 36 to 70% too weak. Differences between like cases had 13 of 16 signs right, but a median error of 53%, where 50% was allowed. That covers only the hosts Al, Fe, Ni, Cu, Ag, Ta and W. In a test with embedded-atom potentials, this cell bound a vacancy 15% more strongly in Al and 26% more strongly in Cu than a cell over twice as wide. In 5 DFT repeats, a line at least half as long again changed the binding by 0.015 eV (3%) on average. In 11 random cases, a search twice as wide and from another seed changed none by over 0.03 eV (3%). On nine bindings in Al, Cu, Mo and W, eight of them in smaller cells, r²SCAN in VASP differed by 0.012 eV (2%) on average, and by at most 0.035 eV (9%). On 27 in Al, Nb and Ta it differed by 0.029 eV (4%) on average, and most for Fe, whose moments differed too: by 0.12 eV (14%) in Ta, and by 0.23 eV in Nb, where our DFT code found no binding. In 58 tests of r²SCAN, PBEsol and RPBE on small cells, these settings gave forces within 0.5% of those at 600 eV with the default cores.", "binding_energy_eV": {"PBEsol": 0.05, "r²SCAN": 0.07, "RPBE": 0.05}, "agreement": "All find attraction. They span 0.02 eV, or 35% of their mean size.", "by_place": {"about": "PBEsol's binding at each unlike place that it relaxed, on the relaxations' mesh, plus the finer meshes' change of the best place's binding. So the other rows can be 0.1 eV off.", "columns": ["x from the core's middle (Å)", "y", "the clean site's volume (% over the crystal's)", "nearest atoms", "binding (eV)"], "rows": [[1.7, 1.3, 4.3, "12 Ir at 2.61–2.82 Å", 0.05], [-2.7, -3.2, -3.2, "12 Ir at 2.60–2.73 Å", 0.03], [0.3, -12.1, -0.2, "12 Ir at 2.69–2.70 Å", 0.01, "between the dislocations"], [1.0, -0.9, -1.4, "12 Ir at 2.58–2.82 Å", 0.0], [-3.3, 1.3, 8.2, "12 Ir at 2.62–3.05 Å", -0.08], [-3.5, -1.0, -2.1, "11 Ir at 2.59–2.72 Å", -0.09]]}, "structures_in_PBEsol": {"about": "Of the main states. Atoms are given in Å from the guest, with z along the line, and at the core y normal to {111}. The crystal's nearest neighbours are 2.71 Å apart. A Löwdin charge depends on its basis, and suits only a comparison of the two places.", "clean_core": {"atoms_unlike_the_crystal's_by_common_neighbour_analysis_in_2.71_ang_of_line": {"hcp": 7, "other": 3}}, "at_the_core": {"ang_from_the_core's_middle": 2.1, "side": "away from the extra half-plane (stretched)", "clean_site's_Voronoi_volume_percent_over_the_crystal's": 4.3, "nearest_atoms": "12 Ir at 2.61–2.82 Å", "ang_off_its_site": 0.02, "host_atoms_that_moved_over_0.3_bonds": 0, "Lowdin_charge_e": 0.21, "moment_added_to_the_cell_muB": 0.0, "atoms": ["Os 0.00 0.00 0.00", "Ir -0.68 -2.23 1.17", "Ir -0.90 2.16 -1.22", "Ir 1.51 2.19 0.17", "Ir 0.01 0.02 -2.69", "Ir 0.00 0.00 2.70", "Ir 1.58 -2.22 -0.29", "Ir 2.42 0.06 -1.28", "Ir -0.91 2.16 1.47", "Ir -2.44 -0.02 1.33", "Ir -2.44 -0.02 -1.37", "Ir -0.68 -2.23 -1.55", "Ir 2.43 0.05 1.43", "Ir 1.58 -2.25 2.42", "Ir 1.55 2.21 -2.54", "Ir -2.92 -2.30 -0.15", "Ir 1.54 2.20 2.89", "Ir -3.40 2.14 0.09"]}, "in_the_perfect_crystal": {"nearest_atoms": "12 Ir at 2.69–2.70 Å", "ang_off_its_site": 0.0, "host_atoms_that_moved_over_0.3_bonds": 0, "Lowdin_charge_e": 0.19, "moment_added_to_the_cell_muB": 0.0, "atoms": ["Os 0.00 0.00 0.00", "Ir 0.00 0.00 -2.69", "Ir 0.00 0.00 2.69", "Ir 1.56 2.20 0.00", "Ir -1.56 -2.20 0.00", "Ir -0.78 2.20 1.35", "Ir -2.33 0.00 1.35", "Ir 0.78 -2.20 -1.35", "Ir 2.34 0.00 -1.35", "Ir -0.78 2.20 -1.35", "Ir -2.34 0.00 -1.35", "Ir 0.78 -2.20 1.35", "Ir 2.34 0.00 1.35", "Ir -3.13 2.21 0.00", "Ir -1.56 -2.21 -2.71", "Ir 3.13 -2.21 0.00", "Ir 1.57 2.21 -2.71", "Ir -1.56 -2.21 2.71", "Ir 1.56 2.21 2.71"]}}, "run_times": ["PBEsol relaxation of the host alone in the dipole's cell, with a search for lower electronic states, in our DFT code (630 atoms): 256 s on one H200.", "a search of a defect's sites and shapes, with the learned potential PET-MAD, 2 runs (243 to 630 atoms): 105 to 241 s each on 16 vCPUs (AMD EPYC, Intel Xeon).", "PBEsol relaxation of the defect in the dipole's cell, with a search for lower electronic states, in our DFT code, 5 runs (630 atoms): 190 to 223 s each on one H100.", "PBEsol relaxation of the defect in the dipole's cell, with a search for lower electronic states, in our DFT code (630 atoms): 226 s on one H200.", "PBEsol single point of the host alone in the dipole's cell, on a finer mesh, in our DFT code, 2 runs (630 atoms): 245 to 369 s each on one H200.", "PBEsol single point of the defect in the dipole's cell, on a finer mesh, in our DFT code, which lacked memory, which ended unfinished, 2 runs: 516 to 537 s each on 32 vCPUs (AMD EPYC).", "PBEsol single point of the defect in the dipole's cell, on a finer mesh, in our DFT code, 4 runs (630 atoms): 367 to 886 s each on one H100.", "r²SCAN single point of the defect in the dipole's cell, with a search for lower electronic states, in our DFT code (630 atoms): 279 s on one H100.", "r²SCAN single point of the host alone in the dipole's cell, with a search for lower electronic states, in our DFT code (630 atoms): 294 s on one H200.", "RPBE single point of the defect in the dipole's cell, with a search for lower electronic states, in our DFT code (630 atoms): 179 s on one H100.", "RPBE single point of the host alone in the dipole's cell, with a search for lower electronic states, in our DFT code (630 atoms): 198 s on one H200.", "PBEsol relaxation of the host alone in the perfect supercell, with a search for lower electronic states, in our DFT code (243 atoms): 751 s on 16 vCPUs (AMD EPYC).", "PBEsol relaxation of the defect in the perfect supercell, with a search for lower electronic states, in our DFT code (243 atoms): 1,300 s on 16 vCPUs (AMD EPYC).", "PBEsol single point of the host alone in the perfect supercell, on a finer mesh, in our DFT code (243 atoms): 41 s on one H200.", "PBEsol single point of the defect in the perfect supercell, on a finer mesh, in our DFT code (243 atoms): 40 s on one H100.", "r²SCAN single point of the defect in the perfect supercell, with a search for lower electronic states, in our DFT code (243 atoms): 1,809 s on 16 vCPUs (AMD EPYC).", "r²SCAN single point of the host alone in the perfect supercell, with a search for lower electronic states, in our DFT code (243 atoms): 1,219 s on 16 vCPUs (AMD EPYC).", "RPBE single point of the defect in the perfect supercell, with a search for lower electronic states, in our DFT code (243 atoms): 1,097 s on 16 vCPUs (AMD EPYC).", "RPBE single point of the host alone in the perfect supercell, with a search for lower electronic states, in our DFT code (243 atoms): 890 s on 16 vCPUs (AMD EPYC)."]}